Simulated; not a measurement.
{"series": "Adsorption of H2O on hexagonal La₂O₃(0001)", "what_changes": "how the surface is ended", "about": "These values are gathered from the members' own records, and the series may have further members that aren't given here. A pair of members is compared in the methods that have both. The methods disagree on it if two put it in opposite orders, each by more than any stated margin, and it's otherwise too close to tell if one is within that margin. Signs are counted likewise. A percentage is null where the mean size is within the margin. Agreement between methods doesn't show that they're right.", "quantities": [{"quantity": "adsorption energy, in eV", "methods_and_checks": ["Plane-wave PAW DFT, with one adsorbate in a periodic slab's cell. A learned potential proposed the poses, r²SCAN+rVV10 relaxed the best, and the other functionals took its lowest structure, which they relaxed again on metals and left as it was elsewhere, so another form may be lower in them. Each value is for the lowest structure found in which the adsorbate stays whole, counted from the clean slab and the free adsorbate, and is negative for binding. A member that reacted in every start, or in effect in its lowest structure, is missing. Reactions weren't searched for and no barrier was calculated, so a member with no remark on a lower product may be only metastable too. Members can also differ in their cell, as each one's coverage shows, and unlike surfaces in their slab's thickness and in how fully they're ended."], "members": [{"member": "bare hexagonal La₂O₃(0001)", "note": "0.8 per nm²; O bonded to the surface's La at 2.66 Å, hydrogen-bonded", "r²SCAN+rVV10": -0.7, "rev-vdW-DF2": -0.61, "RPBE-D3": -0.5, "HSE06-D3": -0.7, "ωB97M-V": -0.66}, {"member": "fluorinated hexagonal La₂O₃(0001), with 15.0 F per nm²", "note": "0.8 per nm²; O bonded to the surface's La at 2.60 Å, hydrogen-bonded, with 1 La–F bond of the slab opened; counted from a metastable form of the clean slab; its class is unchecked against measurements", "r²SCAN+rVV10": -0.83, "rev-vdW-DF2": -0.7, "RPBE-D3": -0.63, "HSE06-D3": -0.76, "ωB97M-V": -0.79}, {"member": "hydroxylated hexagonal La₂O₃(0001), with 10.0 OH per nm²", "note": "0.8 per nm²; O bonded to the surface's La at 2.81 Å, hydrogen-bonded; counted from a metastable form of the clean slab; its class is unchecked against measurements", "r²SCAN+rVV10": -0.96, "rev-vdW-DF2": -0.85, "RPBE-D3": -0.74, "HSE06-D3": -0.91, "ωB97M-V": -0.85}], "agreement": {"margin": 0.05, "all methods": {"on_each_member's_sign": {"agree": 3, "disagree": 0}, "on_each_pair's_order": {"agree": 3, "disagree": 0}}, "rev-vdW-DF2 against r²SCAN+rVV10": {"on_each_member's_sign": {"agree": 3, "disagree": 0}, "on_each_pair's_order": {"agree": 3, "disagree": 0}, "mean_difference": 0.11, "mean_absolute_difference_as_percent_of_the_mean_size": 13.3, "mean_absolute_difference_in_changes_between_members_as_percent_of_their_mean_size": 15.4}, "RPBE-D3 against r²SCAN+rVV10": {"on_each_member's_sign": {"agree": 3, "disagree": 0}, "on_each_pair's_order": {"agree": 3, "disagree": 0}, "mean_difference": 0.207, "mean_absolute_difference_as_percent_of_the_mean_size": 24.9, "mean_absolute_difference_in_changes_between_members_as_percent_of_their_mean_size": 7.7}, "HSE06-D3 against r²SCAN+rVV10": {"on_each_member's_sign": {"agree": 3, "disagree": 0}, "on_each_pair's_order": {"agree": 3, "disagree": 0}, "mean_difference": 0.04, "mean_absolute_difference_as_percent_of_the_mean_size": 4.8, "mean_absolute_difference_in_changes_between_members_as_percent_of_their_mean_size": 26.9}, "ωB97M-V against r²SCAN+rVV10": {"on_each_member's_sign": {"agree": 3, "disagree": 0}, "on_each_pair's_order": {"agree": 3, "disagree": 0}, "mean_difference": 0.0633, "mean_absolute_difference_as_percent_of_the_mean_size": 7.6, "mean_absolute_difference_in_changes_between_members_as_percent_of_their_mean_size": 26.9}}}]}